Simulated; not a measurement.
{"subject": "Segregation of Ge to the Σ7 (21-30)[0001] symmetric tilt boundary of Ru (hcp)", "series": ["Guests at the Σ7 (21-30)[0001] symmetric tilt boundary of Ru (hcp), in which the guest changes", "Ge at the grain boundaries of Ru (hcp), in which the boundary changes", "Ge at the Σ7 (21-30)[0001] symmetric tilt boundary of hcp metals, in which the host changes"], "method": "Plane-wave PAW r²SCAN, at a cutoff of 450 eV, with no spin–orbit coupling, zero-point energy or entropy. The periodic cell has 108 sites and one guest for every 0.61 nm² of the boundary, 8.3 Å from its images. Its size is fixed, and its second boundary, whose atoms are held, is 12.2 Å away. The learned potential PET-MAD proposed forms at the boundary from 31 starts. r²SCAN relaxed 6 of those forms, mostly the likeliest to be lowest. The perfect crystal, in a cell of 96 sites, was searched likewise. The starts had the guest both on sites and in holes, and an atom that it replaces goes to the perfect crystal. A guest beside a vacancy wasn't tried, and a large one may lie lower there. Relaxations ran to 0.015 eV/Å, looser than the program's default, on 6 k-points with a Gaussian smearing of 0.25 eV. Each energy is a single point on 39 k-points, at a smearing of 0.15 eV, with a search for lower electronic states, extrapolated to no smearing. In those the program solves a few k-points and interpolates to the rest, which isn't its default, and the search's trials take a coarser mesh. The other cells' meshes are about as dense. The other methods are such single points on r²SCAN's lowest structures, scaled to their own volume of Ru: PBEsol (360 eV, lengths × 0.9954) and RPBE (360 eV, lengths × 1.0116). Neighbours are an element's atoms up to 1.25 times as far as its nearest. A segregation energy is a form's energy less that of the guest's lowest form in the perfect crystal, so a negative one means that the boundary binds it. Whether the guest would dissolve or precipitate isn't tested.", "known_errors": "In our tests on 14 cases in metals, twice the area moved the lowest segregation energy by 0.04 eV on average (6% of the mean size, and at most 0.20 eV), and the change in the work of separation by 0.05 eV on average (5% of the mean size, and at most 0.39 eV). Harder searches on other potentials found a form over 0.05 eV lower, in the bulk or at the boundary, in none of 40 random cases, and on the faces in 1 of 40.", "lab_check": "This sort missed its lab check, of segregation energies in metals. Differences between guests' enthalpies in one metal were off by 0.43 eV, or 139% of their measured size. The median of three of our higher-energy boundaries stood for a polycrystal. Ours is the lowest site's energy at 0 K, while a measurement is made hot, and averages over many sites.", "clean_boundary": {"method": "r²SCAN", "crystal": "hcp", "sigma": 7, "disorientation_deg": 21.79, "energy_J_m2": 1.841, "excess_volume_A": 0.29, "work_of_separation_J_m2": 5.22, "roomiest_hole_radius_A": 2.02, "roomiest_hole_radius_in_the_bulk_A": 1.89, "repeat_in_coincidence_cells": 1, "found_by": "A search of 1,330 trials on interatomic potentials, ranked by the learned PET-MAD, varied the grains' slide, the boundary's number of atoms and its repeat, at the crystal's composition. r²SCAN relaxed the lowest candidates, and this is the lowest of those that ended soundly, or the simplest that ties with it."}, "in_the_perfect_crystal": [{"form": "in place of Ru", "r²SCAN": {"site_without_the_guest": {"neighbours": "12 Ru at a mean 2.67 Å", "Voronoi_volume_A3": 13.5}, "guest_to_neighbours_A": {"Ru": [2.66, 2.66, 2.66, 2.66, 2.66, 2.66, 2.73, 2.73, 2.73, 2.73, 2.73, 2.73]}, "guest_Voronoi_volume_A3": 13.9, "largest_move_of_the_host_A": 0.03, "guest_Bader_charge_e": 0.19}}], "at_the_boundary": [{"form": "in place of Ru, 0.6 Å from the plane", "such_places_per_nm2": 3.28, "r²SCAN": {"site_without_the_guest": {"neighbours": "9 Ru at a mean 2.61 Å", "Voronoi_volume_A3": 14.0}, "guest_to_neighbours_A": {"Ru": [2.38, 2.44, 2.51, 2.6, 2.6, 2.61, 2.65, 2.65, 2.77]}, "guest_Voronoi_volume_A3": 13.8, "largest_move_of_the_host_A": 0.14, "guest_Bader_charge_e": 0.2, "segregation_energy_eV": -1.22}}, {"form": "in place of Ru, 1.8 Å from the plane (the tightest site)", "such_places_per_nm2": 3.28, "r²SCAN": {"site_without_the_guest": {"neighbours": "11 Ru at a mean 2.64 Å", "Voronoi_volume_A3": 13.3}, "guest_to_neighbours_A": {"Ru": [2.37, 2.48, 2.53, 2.6, 2.6, 2.64, 2.72, 2.72, 2.89, 2.93, 2.93]}, "guest_Voronoi_volume_A3": 13.7, "largest_move_of_the_host_A": 0.2, "guest_Bader_charge_e": 0.23, "segregation_energy_eV": -1.0}}, {"form": "in place of Ru, 0.6 Å from the plane", "such_places_per_nm2": 3.28, "r²SCAN": {"site_without_the_guest": {"neighbours": "11 Ru at a mean 2.63 Å", "Voronoi_volume_A3": 13.4}, "guest_to_neighbours_A": {"Ru": [2.51, 2.55, 2.6, 2.65, 2.68, 2.68, 2.68, 2.7, 2.7, 2.7, 2.7]}, "guest_Voronoi_volume_A3": 13.6, "largest_move_of_the_host_A": 0.11, "guest_Bader_charge_e": 0.17, "segregation_energy_eV": -0.78}}, {"form": "in place of Ru, 1.0 Å from the plane (the roomiest site)", "such_places_per_nm2": 3.28, "r²SCAN": {"site_without_the_guest": {"neighbours": "13 Ru at a mean 2.87 Å", "Voronoi_volume_A3": 16.5}, "guest_to_neighbours_A": {"Ru": [2.63, 2.63, 2.68, 2.8, 2.8, 2.91, 2.92, 2.94, 2.94, 3.05, 3.05, 3.19]}, "guest_Voronoi_volume_A3": 16.8, "largest_move_of_the_host_A": 0.13, "guest_Bader_charge_e": 0.19, "segregation_energy_eV": -0.69}}, {"form": "in place of Ru, 1.1 Å from the plane", "such_places_per_nm2": 3.28, "r²SCAN": {"site_without_the_guest": {"neighbours": "9 Ru at a mean 2.69 Å", "Voronoi_volume_A3": 15.2}, "guest_to_neighbours_A": {"Ru": [2.44, 2.55, 2.55, 2.63, 2.66, 2.77, 2.77, 2.88]}, "guest_Voronoi_volume_A3": 15.2, "largest_move_of_the_host_A": 0.14, "guest_Bader_charge_e": 0.16, "segregation_energy_eV": -0.63}}, {"form": "in place of Ru, 2.3 Å from the plane", "such_places_per_nm2": 3.28, "r²SCAN": {"site_without_the_guest": {"neighbours": "11 Ru at a mean 2.68 Å", "Voronoi_volume_A3": 14.2}, "guest_to_neighbours_A": {"Ru": [2.45, 2.56, 2.56, 2.65, 2.66, 2.75, 2.75, 2.84, 3.03]}, "guest_Voronoi_volume_A3": 15.3, "largest_move_of_the_host_A": 0.8, "guest_Bader_charge_e": 0.16, "segregation_energy_eV": -0.55}}], "lowest_form": {"segregation_energy_eV": {"r²SCAN": -1.22, "PBEsol": -1.27, "RPBE": -1.13}, "agreement": "The methods agree on the sign. In r²SCAN, PBEsol and RPBE the boundary binds the guest. They span 0.14 eV, or 11% of the largest."}, "cohesion": {"method": "The cell is parted at the weakest cut that was found for the clean boundary (others may be as weak) by 13 Å of vacuum, with a dipole correction, and relaxed. The change in the work of separation is the guest's energy on the faces less that in its lowest form at the boundary (Rice and Wang's measure), so a positive one strengthens it and a negative one embrittles it. This is ideal brittle parting, with no plasticity, and it matters only as far as the guest gathers there. r²SCAN relaxed 5 of the potential's forms on the faces. Some places that would also draw an added Ru atom out of the perfect crystal aren't counted for an added guest.", "lab_check": "This sort passed its lab check, of the sign of a guest's effect on cohesion in metals. Most of those measurements are loose, and the size of the change is unchecked.", "doubts": ["Some of these results are doubtful; see the notes after them."], "with_the_guest_in_its_lowest_form_on_or_just_under_either_face": {"form": "in place of Ru, in the outermost plane of a face", "r²SCAN": {"site_without_the_guest": {"neighbours": "7 Ru at a mean 2.62 Å"}, "guest_to_neighbours_A": {"Ru": [2.59, 2.59, 2.62, 2.62, 2.62, 2.65, 2.7]}, "largest_move_of_the_host_A": 0.06, "guest_Bader_charge_e": 0.02, "change_in_work_function_eV": 0.05, "segregation_energy_eV": -2.4}, "change_in_work_of_separation_eV_per_guest": {"r²SCAN": -1.18, "PBEsol": -1.29, "RPBE": -1.16}, "at_this_coverage": {"r²SCAN": {"J_m2": -0.31, "percent_of_the_clean_work": -5.9}}, "agreement": "The methods agree on the sign. In r²SCAN, PBEsol and RPBE it lowers the work of separation of the boundary. They span 0.13 eV, or 10% of the largest."}, "with_the_guest_left_where_that_cut_finds_it": {"form": "in place of Ru, in the outermost plane of a face", "r²SCAN": {"site_without_the_guest": {"neighbours": "5 Ru at a mean 2.57 Å"}, "guest_to_neighbours_A": {"Ru": [2.53, 2.54, 2.58, 2.58, 2.6]}, "largest_move_of_the_host_A": 0.12, "guest_Bader_charge_e": 0.06, "change_in_work_function_eV": 0.14, "segregation_energy_eV": -2.26}, "change_in_work_of_separation_eV_per_guest": {"r²SCAN": -1.04, "PBEsol": -1.03, "RPBE": -0.93}, "at_this_coverage": {"r²SCAN": {"J_m2": -0.27, "percent_of_the_clean_work": -5.2}}, "agreement": "The methods agree on the sign. In r²SCAN, PBEsol and RPBE it lowers the work of this parting, which isn't the easiest. They span 0.11 eV, or 11% of the largest."}, "notes_on_the_results": {"doubts": ["In r²SCAN, PBEsol and RPBE, on the faces, the cell without the guest is magnetic, which may be an artefact."]}}, "structure": {"about": "The lowest form at the boundary, relaxed in r²SCAN, in Å, from the guest outwards. The boundary is normal to z.", "cell": [[4.262, 7.154, 0.0], [-4.262, 7.154, 0.0], [0.0, 0.0, 24.483]], "atoms": "Ge 0.00 0.00 0.00; Ru 0.00 0.21 2.37; Ru 0.00 0.49 -2.39; Ru 0.00 2.50 -0.22; Ru 2.18 -0.59 -1.28; Ru -2.19 -0.59 -1.28; Ru 0.00 -2.20 -1.40; Ru 2.18 -0.85 1.23; Ru -2.18 -0.85 1.23; Ru 0.00 -2.45 1.29; Ru 2.17 1.77 1.67; Ru -2.17 1.77 1.67; Ru 2.13 1.98 -1.94; Ru -2.14 1.98 -1.94; Ru 2.14 -3.17 -0.08; Ru -2.14 -3.17 -0.08; Ru 0.00 2.72 3.01; Ru 0.00 3.00 -3.13; Ru 0.00 -1.58 -4.07; Ru 2.13 -0.36 3.80; Ru -2.13 -0.36 3.80; Ru 0.00 -1.89 3.97; Ru 2.13 -0.05 -3.86; Ru -2.13 -0.05 -3.86; Ru 2.14 -2.63 -2.88; Ru -2.14 -2.63 -2.88; Ru 2.13 -2.94 2.77; Ru -2.13 -2.94 2.77; Ru 0.00 -4.61 -0.27; Ru 0.00 4.72 1.31; Ru 0.00 0.64 4.94; Ru 0.00 0.97 -5.01; Ru 0.00 4.98 -1.38; Ru 0.00 -4.14 -3.13; Ru 0.00 -4.43 3.02; Ru 2.13 2.17 4.51; Ru -2.13 2.17 4.51; Ru 2.13 2.49 -4.61; Ru -2.13 2.49 -4.61; Ru 2.13 -2.11 -5.55; Ru -2.13 -2.11 -5.55; Ru 2.13 -2.43 5.45; Ru -2.13 -2.43 5.45; Ru 0.00 3.18 5.71; Ru 0.00 5.25 4.00; Ru 2.13 0.12 6.42; Ru -2.13 0.13 6.42; Ru 0.00 3.51 -5.79; Ru 0.00 -1.41 6.67; Ru 0.00 -3.64 -5.79; Ru 0.00 -1.07 -6.76; Ru 2.13 0.47 -6.51; Ru -2.13 0.47 -6.51; Ru 0.00 5.57 -4.09; Ru 0.00 -3.97 5.71; Ru 0.00 -6.99 0.05; Ru 0.00 -6.68 -2.45; Ru 0.00 -6.96 2.46; Ru 0.00 1.13 7.60; Ru 0.00 1.49 -7.70; Ru 2.13 2.66 7.20; Ru -2.13 2.66 7.20; Ru 0.00 -6.18 -5.03; Ru 2.13 3.00 -7.25; Ru -2.13 3.00 -7.25; Ru 0.00 -6.51 4.97; Ru 2.13 -1.95 8.13; Ru -2.13 -1.95 8.13; Ru 2.13 -1.57 -8.24; Ru -2.13 -1.57 -8.24; Ru 0.00 5.74 6.67; Ru 0.00 -3.12 -8.41; Ru 0.00 -3.48 8.35; Ru 0.00 6.08 -6.76; Ru 0.00 3.68 8.35; Ru 0.00 4.03 -8.41; Ru 2.13 0.59 9.08; Ru -2.13 0.59 9.08; Ru 0.00 -0.94 9.36; Ru 0.00 -0.53 -9.47; Ru 2.13 0.96 -9.20; Ru -2.13 0.96 -9.20; Ru 0.00 -5.67 -7.70; Ru 0.00 -6.02 7.61; Ru 0.00 1.63 10.24; Ru 2.13 3.15 9.79; Ru -2.13 3.15 9.79; Ru 2.13 3.50 -9.77; Ru -2.13 3.50 -9.77; Ru 0.00 1.95 -10.56; Ru 2.13 -1.43 10.85; Ru -2.13 -1.43 10.85; Ru 2.13 -1.03 -10.95; Ru -2.13 -1.03 -10.95; Ru 0.00 6.22 9.37; Ru 0.00 -2.63 -10.99; Ru 0.00 -3.01 10.97; Ru 0.00 6.62 -9.47; Ru 0.00 -5.52 10.24; Ru 0.00 4.14 10.97; Ru 0.00 -5.21 -10.56; Ru 0.00 4.53 -10.99; Ru 2.13 1.11 11.88; Ru -2.13 1.11 11.88; Ru 0.00 -0.35 12.13; Ru 2.13 3.47 -12.16; Ru -2.13 3.47 -12.16; Ru 0.00 6.80 12.13"}, "run_times": ["relaxations with the learned potential PET-MAD, which propose the guest's sites, 3 runs (96 to 108 atoms): 101 to 141 s each on 16 vCPUs (AMD EPYC, Intel Xeon).", "r²SCAN relaxation, 12 runs (96 to 108 atoms): 79 to 2,853 s each on 8 vCPUs (AMD EPYC, Intel Xeon).", "r²SCAN single point, with a search for lower electronic states, in the DFT code, 2 runs (96 atoms): 659 to 893 s each on 8 vCPUs (AMD EPYC).", "PBEsol stresses of the perfect crystal, for its lattice, in the DFT code (2 atoms): 13 s on 16 vCPUs (AMD EPYC).", "PBEsol single point, with a search for lower electronic states, in the DFT code, 4 runs (96 to 108 atoms): 295 to 1,710 s each on 8 vCPUs (AMD EPYC, Intel Xeon).", "RPBE stresses of the perfect crystal, for its lattice, in the DFT code (2 atoms): 13 s on 16 vCPUs (AMD EPYC).", "RPBE single point, with a search for lower electronic states, in the DFT code, 4 runs (96 to 108 atoms): 255 to 1,514 s each on 8 vCPUs (AMD EPYC, Intel Xeon).", "r²SCAN single point, with a search for lower electronic states, in the DFT code, 2 runs (108 atoms): 38 to 113 s each on one H200.", "r²SCAN single point, with a search for lower electronic states, in the DFT code, 6 runs (108 atoms): 502 to 1,962 s each on 16 vCPUs (AMD EPYC, Intel Xeon).", "r²SCAN relaxation, in which at least one calculation stopped for want of memory: 272 s on 8 vCPUs (AMD EPYC).", "r²SCAN relaxation (108 atoms): 410 s on 16 vCPUs (AMD EPYC).", "r²SCAN relaxation, 6 runs (108 to 109 atoms): 23 to 34 s each on one H100.", "r²SCAN single point, with a search for lower electronic states, in the DFT code, 2 runs (108 atoms): 119 to 131 s each on one H100.", "PBEsol single point, with a search for lower electronic states, in the DFT code, 2 runs (108 atoms): 53 to 57 s each on one H100.", "PBEsol single point, with a search for lower electronic states, in the DFT code (108 atoms): 59 s on one H200.", "RPBE single point, with a search for lower electronic states, in the DFT code, 2 runs (108 atoms): 50 to 56 s each on one H100.", "RPBE single point, with a search for lower electronic states, in the DFT code (108 atoms): 53 s on one H200."]}